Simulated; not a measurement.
{"reaction": "Pt(acac)2 + BCl3 → Pt(acac)Cl + BCl2OC(CH3)(CHC(CH3)(O))", "what": "Exchange of ligands in the gas: acac on Pt changes places with Cl on the B of BCl3.", "abbreviations": {"acac": "acetylacetonate, C5H7O2"}, "about": "One reaction of two uncharged molecules in the gas. The first is a precursor for atomic layer or chemical vapour deposition, a fragment of one or the product of its earlier exchanges, and the other a co-reactant, etchant, by-product or radical that it may meet. Such reactions run where doses overlap, and are only analogues of those on a surface. The reaction was listed by rule, so the same pair may react faster in another way, and its molecules may never have been made. Each is taken as a monomer, though some, such as BH3 and many of Al's, dimerise. Formulas show which atoms are joined, and no multiple bonds.", "method": {"program": "PySCF 2.15.1, in Gaussian basis sets with density fitting. Elements beyond Kr have scalar-relativistic core potentials, and lighter ones no relativity.", "search": "The learned potential OrbMol-v2 searched each molecule's shapes, conformers and spins. It sought the path from random guesses with the bonds half made, and by drawing the free molecules together, and followed each saddle down on both sides. Isomers of one complex are taken to interconvert freely.", "structures": "The lowest few forms of each molecule and the lowest path's saddles were relaxed in ωB97X-D3(BJ), in def2-TZVP with def2-SVP on C and H. So were that path's intermediates, and the reactants' complex and the deepest one where the potential binds them by over 34 kJ/mol, in one whole spin. That functional also gave the harmonic vibrations (by finite differences), the dipoles, the Mayer bond orders and the Hirshfeld charges, whose free atoms are spherical, spin-restricted Hartree–Fock ones.", "energies": "Single points on those structures in def2-TZVPD, with no counterpoise correction. ωB97M-V is the main method, and each molecule has the spin that is lowest in it. Open shells are unrestricted, and so is a singlet saddle, pair's complex or molecule with a partly filled d shell, where ωB97X-D3(BJ) finds that lower. Those states were tested for stability only in that functional, from which the others start. The d⁰ molecules of Cr, Ru and Os were tested too, unless a doubt says otherwise, but are taken as open shells only where all four functionals prefer that by 8 kJ/mol or more, since exact exchange favours it. Other singlet molecules are restricted and untested. r²SCAN has no exact exchange, and usually puts barriers too low. Spin–orbit coupling is left out, but for the levels of free O, OH and halogen atoms, which are from separate first-order PBE0 runs in our DFT code.", "thermal_terms": "Ideal gases at 1 bar, of rigid rotors with unscaled harmonic vibrations, each in one conformer. The entropy of modes under about 100 cm⁻¹ is damped by Grimme's formula. All the methods share these terms.", "rates": "Transition-state theory from the free reactants over each saddle, with Eckart's tunnelling. That is in series with their meeting, as hard spheres 5 Å across, and with the products' parting, by detailed balance with such a meeting (or for a single product, with its falling apart at kT/h). They're forward rates, in the limit of high pressure, with any complex in a steady state. An error of 10 kJ/mol changes one eightfold at 300 °C. The shared entropies' error can be tenfold too, and isn't in the spread."}, "known_errors": ["Against measurements on small molecules, ωB97M-V missed three of our five marks. Its reaction enthalpies are off by 7 kJ/mol on average (8%) in 27 cases with no transition metal, which passed, and by 20 (24%) in 14 with one, which missed. Its 16 rates of abstraction are off threefold on average, which passed. Its 12 other rates are off twentyfold, and their changes between like cases by 106%, which missed. The worst are its only two of transition metals: Ti(NMe2)4 with NH3 is ten million times too slow, for no known reason, and Fe(CO)4 with H2, which changes spin, 20,000 times too fast. Its 20 activation energies are off by 7 kJ/mol (42%), which missed. In that order CCSD(T), which lacks that Ti case, is off by 6%, 16%, elevenfold, eightfold and 21%. Four more cases have no calculated rate. Nearly all the rates are of silanes and germanes, and none is of Mo, W, Ru, Rh or Ir, nor of an exchange between centres, a silylation, an addition to an oxo or a transfer of O.", "In 47 random cases with a rate, most of them small, a separate search from other random starts gave one over ten times higher in 1 (2%), by 300,000 times, and over ten times lower in 2.", "DFT refines only the potential's lowest saddle for a stage, unless that fails. "], "molecules": {"Pt(acac)2": {"spin": "singlet", "reacting_bonds": ["Pt–O 1.99 Å, order 0.60; summed over that group's 2 donor atoms, 1.21"], "charges_e": ["Pt +0.34"], "dipole_D": 0.0, "symmetry_number": 4}, "BCl3": {"spin": "singlet", "reacting_bonds": ["B–Cl 1.74 Å, order 1.33"], "charges_e": ["B +0.16"], "dipole_D": 0.0, "symmetry_number": 6}, "Pt(acac)Cl": {"spin": "singlet", "reacting_bonds": ["Pt–Cl 2.22 Å, order 0.96"], "charges_e": ["Pt +0.23"], "dipole_D": 5.16, "symmetry_number": 1}, "BCl2OC(CH3)(CHC(CH3)(O))": {"spin": "singlet", "reacting_bonds": ["B–O 1.50 Å, order 0.91; summed over that group's 2 donor atoms, 1.82"], "charges_e": ["B +0.14"], "dipole_D": 7.62, "symmetry_number": 1}}, "reaction_enthalpy_at_298_K_kJ_mol": {"ωB97M-V": 8.5, "PW6B95-D3(BJ)": 16.4, "PBE0-D3(BJ)": 18.6, "r²SCAN-D4": 40.2, "range": "31.7 kJ/mol, 151% of their mean size", "signs": "agree"}, "of_which_zero_point_kJ_mol": -3.5, "reaction_entropy_at_298_K_J_mol_K": 51.8, "ωB97M-V_reaction_free_energy_at_1_bar_kJ_mol": {"100 °C": -10.7, "200 °C": -15.9, "300 °C": -21.1, "400 °C": -26.3}, "paths": [{"whole_spin": "singlet", "tries": 312, "path": "The lowest found. A lower one may exist.", "stages": [{"saddle_between": "the reactants' complex and an intermediate with both the old and the new bonds, by descents on the potential, whose saddle is like this one", "imaginary_mode_cm-1": "154i", "enthalpy_over_the_free_reactants_at_298_K_kJ_mol": {"ωB97M-V": 19.3, "PW6B95-D3(BJ)": 30.0, "PBE0-D3(BJ)": 30.4, "r²SCAN-D4": 36.9, "range": "17.6 kJ/mol, 60% of their mean size", "signs": "agree"}, "of_which_zero_point_kJ_mol": 2.2, "entropy_at_298_K_J_mol_K": -171.7, "parting": ["Pt–O 2.02 Å, order 0.50; summed over that group's 2 donor atoms, 0.58", "B–Cl 1.87 Å, order 0.96"], "forming": ["Pt–Cl 2.73 Å, order 0.32", "B–O 1.49 Å, order 0.78"], "charge_on_the_first_reactants_atoms_e": 0.39, "structure_Å": "Pt 0.00 0.00 0.00; C 0.81 -0.87 4.43; H 0.83 -1.85 4.92; H 1.62 -0.24 4.83; H -0.14 -0.36 4.65; C 0.97 -1.00 2.95; O 0.88 0.12 2.23; C 1.19 -2.19 2.32; H 1.29 -3.08 2.94; C 1.55 -2.35 0.93; C 2.33 -3.58 0.56; H 2.40 -3.67 -0.53; H 3.34 -3.51 0.99; H 1.85 -4.47 0.98; O 1.29 -1.56 -0.01; C -3.15 2.79 -0.46; H -3.42 2.86 0.60; H -4.06 2.80 -1.08; H -2.53 3.67 -0.69; C -2.33 1.54 -0.67; O -1.28 1.49 0.04; C -2.75 0.57 -1.60; H -3.67 0.77 -2.14; C -2.09 -0.63 -1.88; C -2.65 -1.58 -2.90; H -2.83 -2.56 -2.42; H -1.91 -1.74 -3.70; H -3.59 -1.21 -3.33; O -1.00 -1.04 -1.35; Cl 1.69 2.03 0.69; B 1.64 1.38 2.45; Cl 3.34 1.02 3.04; Cl 0.75 2.52 3.56"}, {"saddle_between": "an intermediate with both the old and the new bonds and the products' complex, by descents on the potential, whose saddle is like this one", "imaginary_mode_cm-1": "37i", "enthalpy_over_the_free_reactants_at_298_K_kJ_mol": {"ωB97M-V": -13.9, "PW6B95-D3(BJ)": -7.5, "PBE0-D3(BJ)": -2.4, "r²SCAN-D4": 1.6, "range": "15.5 kJ/mol, of values near zero", "signs": "too near zero to tell"}, "of_which_zero_point_kJ_mol": 2.6, "entropy_at_298_K_J_mol_K": -166.4, "parting": ["Pt–O 2.03 Å, order 0.45", "B–Cl 2.84 Å, order 0.19"], "forming": ["Pt–Cl 2.29 Å, order 0.75", "B–O 1.37 Å, order 1.27"], "charge_on_the_first_reactants_atoms_e": 0.27, "structure_Å": "Pt 0.00 0.00 0.00; C 1.52 0.33 4.06; H 2.57 0.65 4.14; H 0.86 1.21 4.07; H 1.30 -0.31 4.93; C 1.33 -0.44 2.78; O 0.57 0.06 1.95; C 2.08 -1.69 2.71; H 2.81 -1.81 3.52; C 1.97 -2.77 1.90; C 2.81 -4.00 2.10; H 3.61 -4.04 1.35; H 3.26 -3.99 3.10; H 2.19 -4.90 1.99; O 1.03 -2.82 0.93; C -4.16 0.69 0.70; H -4.32 -0.14 1.41; H -5.02 0.76 0.03; H -4.08 1.61 1.29; C -2.86 0.46 -0.04; O -1.84 0.36 0.71; C -2.87 0.39 -1.44; H -3.84 0.50 -1.94; C -1.75 0.22 -2.27; C -1.91 0.18 -3.77; H -1.54 -0.78 -4.14; H -1.28 0.97 -4.22; H -2.96 0.32 -4.07; O -0.54 0.08 -1.89; Cl 2.60 -3.83 -1.12; B 1.16 -3.13 -0.40; Cl 2.12 -0.48 -0.71; Cl -0.33 -3.17 -1.32"}], "lowest_complexes_found": [{"what": "the products' complex", "enthalpy_over_the_free_reactants_at_298_K_kJ_mol": {"ωB97M-V": -142.1, "PW6B95-D3(BJ)": -135.5, "PBE0-D3(BJ)": -137.0, "r²SCAN-D4": -127.0, "range": "15.1 kJ/mol, 11% of their mean size", "signs": "agree"}, "entropy_at_298_K_J_mol_K": -162.5, "parting": ["Pt–O 3.29 Å, order 0.00", "B–Cl 4.02 Å, order 0.00"], "forming": ["Pt–Cl 2.28 Å, order 0.82", "B–O 1.46 Å, order 1.00; summed over that group's 2 donor atoms, 2.00"], "other_bonds_between_the_two": ["Pt–Cl 2.31 Å, order 0.57"], "charge_on_the_first_reactants_atoms_e": 0.36}, {"what": "an intermediate with both the old and the new bonds", "enthalpy_over_the_free_reactants_at_298_K_kJ_mol": {"ωB97M-V": -36.5, "PW6B95-D3(BJ)": -27.7, "PBE0-D3(BJ)": -30.8, "r²SCAN-D4": -21.7, "range": "14.8 kJ/mol, 51% of their mean size", "signs": "agree"}, "entropy_at_298_K_J_mol_K": -168.1, "parting": ["Pt–O 2.02 Å, order 0.52", "B–Cl 1.99 Å, order 0.79"], "forming": ["Pt–Cl 2.30 Å, order 0.61", "B–O 1.43 Å, order 1.03"], "charge_on_the_first_reactants_atoms_e": 0.27}, {"what": "the reactants' complex", "enthalpy_over_the_free_reactants_at_298_K_kJ_mol": {"ωB97M-V": -26.4, "PW6B95-D3(BJ)": -13.1, "PBE0-D3(BJ)": -12.8, "r²SCAN-D4": -4.4, "range": "22.0 kJ/mol, 155% of their mean size", "signs": "agree"}, "entropy_at_298_K_J_mol_K": -169.1, "parting": ["Pt–O 2.02 Å, order 0.52; summed over that group's 2 donor atoms, 0.90", "B–Cl 1.82 Å, order 1.13"], "forming": ["Pt–Cl 3.18 Å, order 0.09", "B–O 1.57 Å, order 0.66"], "charge_on_the_first_reactants_atoms_e": 0.43}]}], "rates": {"°C": [100, 200, 300, 400], "log10_rate_constant_cm3_per_molecule_and_s": {"ωB97M-V": [-18.2, -17.5, -17.0, -16.7], "PW6B95-D3(BJ)": [-19.7, -18.7, -18.0, -17.5], "PBE0-D3(BJ)": [-19.7, -18.7, -18.0, -17.5], "r²SCAN-D4": [-20.6, -19.4, -18.6, -18.0], "range": [2.4, 1.9, 1.6, 1.3]}, "ωB97M-V_log10_chance_per_collision": [-8.5, -7.9, -7.5, -7.2], "ωB97M-V_limited_at_300_°C_by": "a saddle", "ωB97M-V_tunnelling_factor_at_the_highest_saddle": [1.0, 1.0, 1.0, 1.0]}, "doubts": ["Some of these results are doubtful; see the notes after them."], "notes_on_the_results": {"doubts": ["At 100 °C and 1 bar a complex's free energy in ωB97M-V is 70 kJ/mol under both the free reactants' and the products'. So once collisions have cooled it the pair can be held there, and the products may come far more slowly than this rate, which counts only free reactants."]}, "run_times": ["search over shapes, conformers and spins, with the learned potential OrbMol-v2 (29 atoms): 145 s on 16 vCPUs (AMD EPYC).", "ωB97X-D3(BJ) relaxations and vibrations, and single points in four functionals, in PySCF (29 atoms): 3,255 s on 16 vCPUs (AMD EPYC).", "search over shapes, conformers and spins, with the learned potential OrbMol-v2, 3 runs (4 to 17 atoms): 11 to 83 s each on 4 vCPUs (AMD EPYC, Intel Xeon).", "ωB97X-D3(BJ) relaxations and vibrations, and single points in four functionals, in PySCF (4 atoms): 66 s on 4 vCPUs (AMD EPYC).", "ωB97X-D3(BJ) relaxations and vibrations, and single points in four functionals, in PySCF, 2 runs (16 to 17 atoms): 1,466 to 6,272 s each on 8 vCPUs (AMD EPYC).", "search for a reaction's path, with the learned potential OrbMol-v2, 2 runs (33 atoms): 2,594 to 3,192 s each on 16 vCPUs (AMD EPYC).", "ωB97X-D3(BJ) saddle search and vibrations, and single points in four functionals, in PySCF, 2 runs (33 atoms): 6,720 to 7,539 s each on 32 vCPUs (AMD EPYC).", "ωB97X-D3(BJ) relaxation of a complex, its vibrations, and single points in four functionals, in PySCF, 3 runs (33 atoms): 7,631 to 10,306 s each on 32 vCPUs (AMD EPYC, Intel Xeon)."]}